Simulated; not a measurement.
{"formula": "Ca2MnPt7P3", "space_group": "I-4m2", "property": "magnetocrystalline anisotropy and orbital moments", "method": {"name": "r²SCAN with spin–orbit coupling, in the projected form, by second variation, summed by tetrahedra", "program": "dft", "known_error": "On 20 ferromagnetic metals in our tests, given their measured structures and orders, it had the measured easy direction for 16 and the anisotropy constant within a factor of two for 10, but another order can reverse its sign. r²SCAN has no unique form for spins that can tilt. On 60 random magnets with small cells, in the DFT code but with smearing, older PAW data and coarser k-meshes, the spin–orbit part in its multicollinear form, which we trust less, differed from the projected form's by a median of 21%, and had the other sign for 6. In the projected form, second variation came within 10% of self-consistent runs for 56 of the 58 of those that had both."}, "notes": ["These values belong to the calculated collinear order, which may well not be the real one, and another order would have others.", "With so heavy an element, second variation can be a third off a self-consistent result.", "The anisotropy is for 0 K, and includes the dipolar energy. We haven't tested the orbital moments against measurements.", "An element's sites are numbered as they come in the structure.", "The remaining notes are on the crystal's structure and ground state.", "r²SCAN can give a metal moments that are too large, or that the real one lacks, and can choose the wrong order."], "caution": "The crystal's structure or ground state is in some doubt; see the notes after the results.", "values": {"anisotropy_constant_MJ_per_m3": -1.37, "anisotropy_energy_meV_per_magnetic_atom": -1.9, "easy_plane_at_right_angles_to": "c", "direction_is_clear_of_the_k_point_error": true, "field_that_turns_it_out_of_the_plane_T": 14, "spin_magnetisation_T": 0.25, "orbital_moments_μB": {"spins along c": {"Mn": 0.025, "Pt1": 0.024, "Pt2": 0.002, "Pt3": 0.009, "Pt4": 0.009, "P1": -0.004}, "spins along a": {"Mn": 0.023, "Pt1": 0.03, "Pt2": 0.003, "Pt3": 0.007, "Pt4": 0.004, "P1": 0.002}}}, "structure": {"cell": {"a": 4.028, "c": 26.874}, "sites": [["Ca", "4e", 0, 0, 0.1656], ["Mn", "2a", 0, 0, 0], ["Pt", "2b", 0, 0, 0.5], ["Pt", "4e", 0, 0, 0.2929], ["Pt", "4f", 0, 0.5, 0.0729], ["Pt", "4f", 0, 0.5, 0.5742], ["P", "2c", 0, 0.5, 0.25], ["P", "4e", 0, 0, 0.3777]], "relaxed_in": "r²SCAN", "starting_structure": "a guess, made by putting other elements into another crystal's structure, and relaxing or resizing it with learned potentials"}, "ground_state": {"method": "r²SCAN", "program": "dft", "energy_above_hull_meV_per_atom": 0, "magnetic_order": "ferromagnetic", "kind_of_order_is_decided_in_this_method": false}, "notes_on_the_results": {"notes": ["Spin–orbit coupling is added to the collinear state by second variation. In r²SCAN the spin moments within atomic spheres are Mn 4.29, Pt1 0.16, Pt3 0.10, Pt4 0.09 μB.", "The spins lie in the plane at right angles to c. Along c they cost 1.87 meV per magnetic atom more, so K = −1.37 MJ/m³, to within about 0.06 from the k-points and how they are summed.", "In meV per magnetic atom, the energy along a less that along c is made of −1.75 from spin–orbit coupling in second variation with smearing, −0.03 from removing the smearing and −0.08 from the dipolar fields between the atoms (without a sample's shape). Half the change in each element's spin–orbit energy is Ca +0.00, Mn +0.30, Pt −1.90, P +0.00. That splits what two elements cause together equally between them, and would add up to the first part if second order were exact.", "Orbital moments are means over a site's atoms, projected on orthogonalised (Löwdin) atomic orbitals, in second variation, and positive where parallel to the atom's spin.", "As a magnet it has no easy axis, and so no magnetic hardness.", "The dipolar part is summed over the spin density of the run without spin–orbit coupling. It leaves out each atom's field on itself, taking an atom to be all the points that lie nearest to it. With touching spheres as the atoms, it would be −0.09 meV per magnetic atom, in place of −0.08.", "In its projected form, r²SCAN sees the spin density only along the direction that is being tested, so a tilt of the spins away from that direction has no exchange field.", "The finest k-mesh has 6,561 points. The directions' energies are summed on it by tetrahedra, which have no smearing but converge more slowly with the k-mesh. The density, the spin and orbital moments and the elements' shares have a Gaussian smearing of 0.1 eV. The PAW data and the cutoff, of 627 eV, are the defaults of the DFT code.", "The remaining notes are on the crystal's structure and ground state.", "The magnetic order is undecided, since the lowest states are too close to rank with confidence."]}, "run_times": {"this_property": ["r²SCAN single point (13 atoms, 243 k-points, spin-polarised): 57 s on 4 vCPUs (Intel Xeon).", "NumPy and SciPy, dipolar sum over the spin density: 10 s on 4 vCPUs (Intel Xeon).", "r²SCAN single point with force-theorem magnetic anisotropy, continued from the converged state, 2 runs (13 atoms, 243 k-points, spin-polarised): 8.1 min (1,944-point k-mesh for the non-self-consistent bands) and 24 min (6,561-point k-mesh for the non-self-consistent bands) on 4 vCPUs (Intel Xeon).", "Together these used 2.2 vCPU-hours."]}}